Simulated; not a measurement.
{"series": "Adsorption of EtSH on metals with adsorbed O", "what_changes": "the metal, with its usual cover of O", "about": "These values are gathered from the members' own records, and the series may have further members that aren't given here. A pair of members is compared in the methods that have both. The methods disagree on it if two put it in opposite orders, each by more than any stated margin, and it's otherwise too close to tell if one is within that margin. Signs are counted likewise. A percentage is null where the mean size is within the margin. Agreement between methods doesn't show that they're right.", "quantities": [{"quantity": "adsorption energy, in eV", "methods_and_checks": ["Plane-wave PAW DFT, with one adsorbate in a periodic slab's cell. A learned potential proposed the poses, r²SCAN+rVV10 relaxed the best, and the other functionals took its lowest structure, which they relaxed again on metals and left as it was elsewhere, so another form may be lower in them. Each value is for the lowest structure found in which the adsorbate stays whole, counted from the clean slab and the free adsorbate, and is negative for binding. A member that reacted in every start, or in effect in its lowest structure, is missing. Reactions weren't searched for and no barrier was calculated, so a member with no remark on a lower product may be only metastable too. Members can also differ in their cell, as each one's coverage shows, and unlike surfaces in their slab's thickness and in how fully they're ended."], "members": [{"member": "Mo(110), with half a layer of O in threefold hollows (2×1)", "note": "0.9 per nm²; S bonded to the surface's Mo at 2.45 Å; the search also met a lower product of a reaction, at -2.38 eV in r²SCAN+rVV10; its class is unchecked against measurements", "r²SCAN+rVV10": -1.23, "rev-vdW-DF2": -1.11, "vdW-DF2": -0.79}, {"member": "Ru(0001), with a quarter layer of O in hcp hollows (2×2)", "note": "1.0 per nm²; S bonded to the surface's Ru at 2.39 Å, hydrogen-bonded; its class is unchecked against measurements", "r²SCAN+rVV10": -1.71, "rev-vdW-DF2": -1.54, "vdW-DF2": -1.12}, {"member": "W(110), with half a layer of O in threefold hollows (2×1)", "note": "0.9 per nm²; S bonded to the surface's W at 2.43 Å; the search also met a lower product of a reaction, at -2.60 eV in r²SCAN+rVV10; its class is unchecked against measurements", "r²SCAN+rVV10": -1.26, "rev-vdW-DF2": -1.1, "vdW-DF2": -0.64}, {"member": "Ir(111), with a quarter layer of O in fcc hollows (2×2)", "note": "1.0 per nm²; S bonded to the surface's Ir at 2.32 Å; its class is unchecked against measurements", "r²SCAN+rVV10": -1.87, "rev-vdW-DF2": -1.65, "vdW-DF2": -1.14}, {"member": "Pt(111), with a quarter layer of O in fcc hollows (2×2)", "note": "0.9 per nm²; S bonded to the surface's Pt at 2.31 Å, hydrogen-bonded; its class is unchecked against measurements", "r²SCAN+rVV10": -1.63, "rev-vdW-DF2": -1.43, "vdW-DF2": -1.02}], "agreement": {"margin": 0.05, "all methods": {"on_each_member's_sign": {"agree": 5, "disagree": 0}, "on_each_pair's_order": {"agree": 8, "disagree": 0, "too_close_to_tell": 2}}, "rev-vdW-DF2 against r²SCAN+rVV10": {"on_each_member's_sign": {"agree": 5, "disagree": 0}, "on_each_pair's_order": {"agree": 9, "disagree": 0, "too_close_to_tell": 1}, "mean_difference": 0.174, "mean_absolute_difference_as_percent_of_the_mean_size": 11.3, "mean_absolute_difference_in_changes_between_members_as_percent_of_their_mean_size": 13.9}, "vdW-DF2 against r²SCAN+rVV10": {"on_each_member's_sign": {"agree": 5, "disagree": 0}, "on_each_pair's_order": {"agree": 8, "disagree": 0, "too_close_to_tell": 2}, "mean_difference": 0.598, "mean_absolute_difference_as_percent_of_the_mean_size": 38.8, "mean_absolute_difference_in_changes_between_members_as_percent_of_their_mean_size": 35.3}}}]}